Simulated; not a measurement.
{"formula": "CaLa2O4", "space_group": "Pnma", "property": "Bader charges", "method": {"name": "r²SCAN, with Bader's analysis of the density", "program": "our DFT code", "known_error": "In our tests on over 100 crystals, our DFT code's and VASP's mean charges of an element differed by 0.01 e in the median, and by about 0.3 e at most, in perchlorates, where our DFT code's match a calculation with all the electrons."}, "notes": ["Sites are numbered by element in the order of the structure's list, and are given only where an element's atoms differ by 0.05 e or more.", "A Bader charge is not an oxidation state: in a salt it's usually smaller, and in an alloy it also counts how the atoms share the space.", "Our own script averages the atoms' charges, and gives any maximum of the density on a bond between two like atoms of a non-metal or metalloid to those atoms.", "The remaining notes are on the crystal's structure and ground state.", "The gap in r²SCAN is typically 20 to 30% too narrow, by our tests."], "caution": "The crystal's structure or ground state is in some doubt; see the notes after the results.", "values": {"mean_charges_e": {"Ca": 1.58, "La": 2.05, "O": -1.42}, "charges_of_unlike_sites_e": {"O1": -1.42, "O2": -1.42, "O3": -1.46, "O4": -1.38}, "mean_basin_volumes_Å3": {"Ca": 12.9, "La": 18.5, "O": 15.3}}, "structure": {"cell": {"a": 10.267, "b": 3.614, "c": 11.965}, "sites": [["Ca", "4c", 0.2514, 0.25, 0.1394], ["La", "4c", 0.0643, 0.25, 0.8767], ["La", "4c", 0.1046, 0.25, 0.3914], ["O", "4c", 0.0587, 0.25, 0.5937], ["O", "4c", 0.2668, 0.25, 0.7946], ["O", "4c", 0.3358, 0.25, 0.504], ["O", "4c", 0.5389, 0.25, 0.302]], "relaxed_in": "r²SCAN", "starting_structure": "a guess, made by putting other elements into a known structure and scaling its cell"}, "ground_state": {"method": "r²SCAN", "program": "our DFT code", "energy_above_hull_meV_per_atom": 131, "magnetic_order": "none"}, "notes_on_the_results": {"notes": ["The remaining notes are on the crystal's structure and ground state.", "The crystal's relaxation moved far from the starting structure."]}, "run_times": {"this_property": ["Our DFT code, r²SCAN single point with Bader charges (28 atoms, 80 k-points): 20 s on 16 vCPUs (AMD EPYC)."]}}